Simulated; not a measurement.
{"series": "Wet etching by HF₂⁻, with 3 further water molecules: SiF₂ in a ring of O and SiH₂", "what_changes": "the ring's size", "about": "These values are gathered from the members' own records, and the series may have further members that aren't given here. A pair of members is compared in the methods that have both. The methods disagree on it if two put it in opposite orders, each by more than any stated margin, and it's otherwise too close to tell if one is within that margin. Signs are counted likewise. A percentage is null where the mean size is within the margin. Agreement between methods doesn't show that they're right.", "quantities": [{"quantity": "the free-energy barrier at 25 °C, in kJ/mol, as the largest rise from the separate reactants, their complex or an intermediate", "methods_and_checks": ["Each cluster is a free molecule, whose name gives the bond that breaks after a dash, or as atoms 1 and 2 of its SMILES, and one step's rate isn't a film's etch rate. The functionals' values are def2-TZVPD single points by PySCF 2.15.1, in SMD water unless another continuum is named, on B3LYP-D4's structures, which a learned potential proposed, and with B3LYP-D4's vibrations. Any CCSD(T) is Psi4 1.11's DLPNO, with MP2's correction to the basis limit and ωB97M-V's solvation. The separate reactants are the cluster alone, and the etchant with its waters, each at 1 mol/L but for water, which is pure. Every method's barrier is along the path whose top is the lowest found by ωB97M-V, though it may start from a minimum beside that path, and every method's highest free energy is on that same path, which needn't be the lowest by the other methods. These calculations missed their check against measurements. ωB97M-V's barriers are 13 kJ/mol (17%) off on average for molecules in water, and order 49 of 53 clearly different pairs rightly, but its differences are about as far off as the measured ones are large. Against films' etch rates it's 27 kJ/mol (30%) off for Si, Ge and their compounds, and 44 (54%) too low for metals' oxides. It orders only 24 of 35 clear pairs of films rightly, and wrongly makes nitride faster than silica in dilute HF, and Ge slower than Si in H₂O₂."], "members": [{"member": "SiF₂–O in the ring SiF₂O(SiH₂O)", "note": "Associative. Its record lists a doubt.", "ωB97M-V": 38.1, "PBE0-D3(BJ)": 42.7, "r²SCAN-D4": 36.3, "LC-ωPBE-D3(BJ)": 42.5, "CCSD(T)": 44.1, "ωB97M-V in C-PCM": 42.1}, {"member": "SiF₂–O in the ring SiF₂O(SiH₂O)₂", "note": "Associative.", "ωB97M-V": 27.9, "PBE0-D3(BJ)": 37.1, "r²SCAN-D4": 23.3, "LC-ωPBE-D3(BJ)": 35.6, "ωB97M-V in C-PCM": 33.4}, {"member": "SiF₂–O in the ring SiF₂O(SiH₂O)₃", "note": "Associative.", "ωB97M-V": 31.4, "PBE0-D3(BJ)": 40.0, "r²SCAN-D4": 25.3, "LC-ωPBE-D3(BJ)": 41.3, "ωB97M-V in C-PCM": 30.5}, {"member": "SiF₂–O in the ring SiF₂O(SiH₂O)₄", "note": "Associative.", "ωB97M-V": 33.6, "PBE0-D3(BJ)": 40.5, "r²SCAN-D4": 29.7, "LC-ωPBE-D3(BJ)": 44.4, "ωB97M-V in C-PCM": 34.4}], "agreement": {"margin": 4.0, "all methods": {"on_each_member's_sign": {"agree": 4, "disagree": 0}, "on_each_pair's_order": {"agree": 1, "disagree": 0, "too_close_to_tell": 5}}, "PBE0-D3(BJ) against ωB97M-V": {"on_each_member's_sign": {"agree": 4, "disagree": 0}, "on_each_pair's_order": {"agree": 1, "disagree": 0, "too_close_to_tell": 5}, "mean_difference": 7.33, "mean_absolute_difference_as_percent_of_the_mean_size": 22.4, "mean_absolute_difference_in_changes_between_members_as_percent_of_their_mean_size": 47.3}, "r²SCAN-D4 against ωB97M-V": {"on_each_member's_sign": {"agree": 4, "disagree": 0}, "on_each_pair's_order": {"agree": 4, "disagree": 0, "too_close_to_tell": 2}, "mean_difference": -4.1, "mean_absolute_difference_as_percent_of_the_mean_size": 12.5, "mean_absolute_difference_in_changes_between_members_as_percent_of_their_mean_size": 41.5}, "LC-ωPBE-D3(BJ) against ωB97M-V": {"on_each_member's_sign": {"agree": 4, "disagree": 0}, "on_each_pair's_order": {"agree": 2, "disagree": 0, "too_close_to_tell": 4}, "mean_difference": 8.2, "mean_absolute_difference_as_percent_of_the_mean_size": 25.0, "mean_absolute_difference_in_changes_between_members_as_percent_of_their_mean_size": 65.2}, "ωB97M-V in C-PCM against ωB97M-V": {"on_each_member's_sign": {"agree": 4, "disagree": 0}, "on_each_pair's_order": {"agree": 3, "disagree": 0, "too_close_to_tell": 3}, "mean_difference": 2.35, "mean_absolute_difference_as_percent_of_the_mean_size": 8.5, "mean_absolute_difference_in_changes_between_members_as_percent_of_their_mean_size": 68.3}}}, {"quantity": "the path's highest free energy above the separate reactants at 25 °C, in kJ/mol", "methods_and_checks": ["Each cluster is a free molecule, whose name gives the bond that breaks after a dash, or as atoms 1 and 2 of its SMILES, and one step's rate isn't a film's etch rate. The functionals' values are def2-TZVPD single points by PySCF 2.15.1, in SMD water unless another continuum is named, on B3LYP-D4's structures, which a learned potential proposed, and with B3LYP-D4's vibrations. Any CCSD(T) is Psi4 1.11's DLPNO, with MP2's correction to the basis limit and ωB97M-V's solvation. The separate reactants are the cluster alone, and the etchant with its waters, each at 1 mol/L but for water, which is pure. Every method's barrier is along the path whose top is the lowest found by ωB97M-V, though it may start from a minimum beside that path, and every method's highest free energy is on that same path, which needn't be the lowest by the other methods. These calculations missed their check against measurements. ωB97M-V's barriers are 13 kJ/mol (17%) off on average for molecules in water, and order 49 of 53 clearly different pairs rightly, but its differences are about as far off as the measured ones are large. Against films' etch rates it's 27 kJ/mol (30%) off for Si, Ge and their compounds, and 44 (54%) too low for metals' oxides. It orders only 24 of 35 clear pairs of films rightly, and wrongly makes nitride faster than silica in dilute HF, and Ge slower than Si in H₂O₂."], "members": [{"member": "SiF₂–O in the ring SiF₂O(SiH₂O)", "ωB97M-V": 38.1, "PBE0-D3(BJ)": 38.8, "r²SCAN-D4": 32.1, "LC-ωPBE-D3(BJ)": 42.5, "CCSD(T)": 43.5, "ωB97M-V in C-PCM": 39.6}, {"member": "SiF₂–O in the ring SiF₂O(SiH₂O)₂", "ωB97M-V": 27.9, "PBE0-D3(BJ)": 37.1, "r²SCAN-D4": 23.3, "LC-ωPBE-D3(BJ)": 35.6, "ωB97M-V in C-PCM": 33.4}, {"member": "SiF₂–O in the ring SiF₂O(SiH₂O)₃", "ωB97M-V": 31.4, "PBE0-D3(BJ)": 40.0, "r²SCAN-D4": 25.3, "LC-ωPBE-D3(BJ)": 41.3, "ωB97M-V in C-PCM": 30.5}, {"member": "SiF₂–O in the ring SiF₂O(SiH₂O)₄", "ωB97M-V": 33.6, "PBE0-D3(BJ)": 40.5, "r²SCAN-D4": 29.7, "LC-ωPBE-D3(BJ)": 44.4, "ωB97M-V in C-PCM": 34.4}], "agreement": {"margin": 4.0, "all methods": {"on_each_member's_sign": {"agree": 4, "disagree": 0}, "on_each_pair's_order": {"agree": 0, "disagree": 0, "too_close_to_tell": 6}}, "PBE0-D3(BJ) against ωB97M-V": {"on_each_member's_sign": {"agree": 4, "disagree": 0}, "on_each_pair's_order": {"agree": 0, "disagree": 0, "too_close_to_tell": 6}, "mean_difference": 6.35, "mean_absolute_difference_as_percent_of_the_mean_size": 19.4, "mean_absolute_difference_in_changes_between_members_as_percent_of_their_mean_size": 82.9}, "r²SCAN-D4 against ωB97M-V": {"on_each_member's_sign": {"agree": 4, "disagree": 0}, "on_each_pair's_order": {"agree": 3, "disagree": 0, "too_close_to_tell": 3}, "mean_difference": -5.15, "mean_absolute_difference_as_percent_of_the_mean_size": 15.7, "mean_absolute_difference_in_changes_between_members_as_percent_of_their_mean_size": 24.4}, "LC-ωPBE-D3(BJ) against ωB97M-V": {"on_each_member's_sign": {"agree": 4, "disagree": 0}, "on_each_pair's_order": {"agree": 2, "disagree": 0, "too_close_to_tell": 4}, "mean_difference": 8.2, "mean_absolute_difference_as_percent_of_the_mean_size": 25.0, "mean_absolute_difference_in_changes_between_members_as_percent_of_their_mean_size": 65.2}, "ωB97M-V in C-PCM against ωB97M-V": {"on_each_member's_sign": {"agree": 4, "disagree": 0}, "on_each_pair's_order": {"agree": 3, "disagree": 0, "too_close_to_tell": 3}, "mean_difference": 1.72, "mean_absolute_difference_as_percent_of_the_mean_size": 6.6, "mean_absolute_difference_in_changes_between_members_as_percent_of_their_mean_size": 60.7}}}]}